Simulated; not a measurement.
{"series": "Paramagnetic Mo on a cation's site, where that cation's formal charge and the defect's charge add to +2, with S = 1", "what_changes": "the host or the site, and with them perhaps the atom that holds the spin", "about": "These values are gathered from the members' own records, and the series may have further members that aren't given here. A pair of members is compared in the methods that have both. The methods disagree on it if two put it in opposite orders, each by more than any stated margin, and it's otherwise too close to tell if one is within that margin. Signs are counted likewise. A percentage is null where the mean size is within the margin. Agreement between methods doesn't show that they're right.", "quantities": [{"quantity": "the isotropic hyperfine coupling of ⁹⁵Mo, in MHz", "methods_and_checks": ["These are calculated by DFT in VASP, in HSE06, a dielectric-dependent PBE0, r²SCAN and PBEsol, all at HSE06's static structure, with no spin–orbit coupling. Even in the hybrids, a small isotropic part can be off by tens of per cent or more for that reason, as each record's tests on radicals show. Each cell has one k-point. For the same spin density a coupling goes as 1/S. Against measured couplings, HSE06's median error in size was 7% for nuclei other than transition-metal guests' own, which passed our check, and 39% for those, which missed it: d³ and d⁵ ions were too small, and the d⁷ and d⁸ ions of Co, Ni and Cu too large."], "members": [{"member": "Mo_Al(-1) in α-Al₂O₃", "HSE06": 98.6, "DD-PBE0": 109.0, "r²SCAN": 104.0, "PBEsol": 69.5}, {"member": "Mo_Hf(-2) in monoclinic HfO₂", "note": "never the lowest charge", "HSE06": 109.0, "DD-PBE0": 109.0, "PBEsol": 72.8}]}, {"quantity": "the net spin in the space that is nearer to the guest than to any other atom, in electrons", "methods_and_checks": ["These are calculated by DFT in VASP, in HSE06, a dielectric-dependent PBE0, r²SCAN and PBEsol, all at HSE06's static structure, with no spin–orbit coupling. Even in the hybrids, a small isotropic part can be off by tens of per cent or more for that reason, as each record's tests on radicals show. Each cell has one k-point. For the same spin density a coupling goes as 1/S. Against measured couplings, HSE06's median error in size was 7% for nuclei other than transition-metal guests' own, which passed our check, and 39% for those, which missed it: d³ and d⁵ ions were too small, and the d⁷ and d⁸ ions of Co, Ni and Cu too large."], "members": [{"member": "Mo_Al(-1) in α-Al₂O₃", "HSE06": 1.594, "DD-PBE0": 1.604, "r²SCAN": 1.59, "PBEsol": 1.532}, {"member": "Mo_Hf(-2) in monoclinic HfO₂", "note": "never the lowest charge", "HSE06": 1.794, "DD-PBE0": 1.785, "r²SCAN": 1.819, "PBEsol": 1.681}], "agreement": {"margin": 0.02, "all methods": {"on_each_member's_sign": {"agree": 2, "disagree": 0}, "on_each_pair's_order": {"agree": 1, "disagree": 0}}, "DD-PBE0 against HSE06": {"on_each_member's_sign": {"agree": 2, "disagree": 0}, "on_each_pair's_order": {"agree": 1, "disagree": 0}, "mean_difference": 0.0005, "mean_absolute_difference_as_percent_of_the_mean_size": 0.6, "mean_absolute_difference_in_changes_between_members_as_percent_of_their_mean_size": 9.5}, "r²SCAN against HSE06": {"on_each_member's_sign": {"agree": 2, "disagree": 0}, "on_each_pair's_order": {"agree": 1, "disagree": 0}, "mean_difference": 0.0105, "mean_absolute_difference_as_percent_of_the_mean_size": 0.9, "mean_absolute_difference_in_changes_between_members_as_percent_of_their_mean_size": 14.5}, "PBEsol against HSE06": {"on_each_member's_sign": {"agree": 2, "disagree": 0}, "on_each_pair's_order": {"agree": 1, "disagree": 0}, "mean_difference": -0.0875, "mean_absolute_difference_as_percent_of_the_mean_size": 5.2, "mean_absolute_difference_in_changes_between_members_as_percent_of_their_mean_size": 25.5}}}]}